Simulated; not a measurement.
{"material": "P4₂/mnm MgF₂(110) on F-43m ScPdSb(110)", "family": "junctions of semiconductors and insulators", "design": {"substrate": "ScPdSb", "film": "MgF2", "fit": 1}, "method": "One abrupt interface between two stoichiometric slabs in vacuum, at 0 K, with the film strained to the substrate. Indices are on the axes of each space group's standard setting. Each crystal was relaxed beforehand in r²SCAN+rVV10 in VASP. The learned potential PET-MAD ranked its faces and endings, and with D3 chose the arrangement, and but for magnetic metals and some other magnets set the film's thinning and inner displacements and each slab's far face, which DFT holds as they are. r²SCAN+rVV10 in our DFT code (PAW, 480 eV, dipole correction) relaxed up to 6 Å on each side of the interface, and the same atoms of each slab alone, for up to three pairs of endings. The values are those of the pair with the highest work of separation less the cost of its two cuts, which is the potential's less what the bare slabs gain in DFT. Band edges are those of the unstrained bulk crystals in HSE06, plus any spin–orbit shift from r²SCAN in VASP, lined up by the atoms' potentials in each slab's middle, and followed to the interface along any field there.", "check_against_measurements": {"summary": "The valence offsets were compared with published measurements on 103 pairs, whatever face was measured, and the conduction offsets on 40, many of them derived from measured gaps. They were 0.91 and 0.93 eV off (root mean square). Half of the valence offsets were within 0.38 eV, but 19 missed by over 1 eV, and the worst by 3.9 eV. Sorted afterwards, those with a face that is said to be made neutral by a partly filled plane, or with a warning of a field, did no better than predicting no change, and those with a gap of over 6 eV were about 1.2 eV off. The work and the dipole are unchecked. About a fifth of the library was added after this comparison: most of its magnets, ordered alloys and semimetals, every crystal of over 24 atoms, and those with Pr, Nd or a noble gas.", "properties": {"valence offset": {"bar": "missed, with a mean error in a change of 0.92 eV, against a bar of 0.35 and 1.76 for predicting no change", "least_change_taken_as_resolved": "0.95 eV"}, "conduction offset": {"bar": "missed, with a mean error in a change of 0.70 eV, against a bar of 0.35 and 1.42 for predicting no change", "least_change_taken_as_resolved": "0.95 eV"}}}, "known_limit": "Our DFT code often warns that a k-mesh, which is shifted off Γ, lacks the crystal's symmetry. For 107 bulk crystals with that warning, the HSE06 gaps were within 0.1 eV of VASP's. Its effect on the slabs is untested.", "warnings": ["Nothing tests how far the two crystals would react in time, or whether this interface could be grown. Other faces, endings or oxygen contents can give very different values."], "substrate": {"formula": "ScPdSb", "space_group": "F-43m", "lattice_lengths_A": [6.328, 6.328, 6.328], "face": "(110)", "cells_in_the_ending": 1, "outer_planes_before_relaxing": "ScPdSb, ScPdSb at 2.2 Å", "on_the_relaxed_bare_face": "each element's outermost atom lies at a depth of 0.0 Å for Sb, 0.3 Å for Sc and 0.3 Å for Pd", "hse06_gap_eV": 0.4, "r2scan_rvv10_gap_without_spin_orbit_coupling_eV": 0.33, "spin_orbit_coupling_included": true, "bare_ionisation_energy_eV": 3.99, "bare_electron_affinity_eV": 3.59}, "film": {"formula": "MgF2", "space_group": "P4_2/mnm", "lattice_lengths_A": [4.586, 4.586, 3.027], "face": "(110)", "cells_in_the_ending": 1, "outer_planes_before_relaxing": "F, Mg₂F₂ at 1.3 Å, F at 2.6 Å", "on_the_relaxed_bare_face": "each element's outermost atom lies at a depth of 0.0 Å for F and 1.1 Å for Mg", "note": "The lattice lengths are the unstrained crystal's, and the bare levels the strained film's.", "hse06_gap_eV": 9.63, "r2scan_rvv10_gap_without_spin_orbit_coupling_eV": 8.14, "spin_orbit_coupling_included": false, "bare_ionisation_energy_eV": 11.55, "bare_electron_affinity_eV": 1.92}, "fit": "3 cells of MgF₂(110) on 2 of ScPdSb(110), with [1-10] along [001], in 56.6 Å² and 168 atoms; the film is strained by −1.4% and −2.4% in the plane and +0.7% along its normal", "values": {"valence_offset_eV": -7.44, "conduction_offset_eV": 1.8, "work_of_separation_J_per_m2": 1.25, "shortest_distance_across_A": 2.06, "interface_dipole_eV": 0.12, "alignment": "straddling (type I), with the lower conduction edge in ScPdSb and the higher valence edge in ScPdSb"}, "standard_errors": {}, "definitions": {"valence_offset_eV": "The film's valence edge less the substrate's.", "conduction_offset_eV": "The film's conduction edge less the substrate's.", "work_of_separation_J_per_m2": "The energy to part the interface into two relaxed slabs, with the film still strained.", "shortest_distance_across_A": "The shortest distance between an atom of the substrate and one of the film.", "interface_dipole_eV": "How far joining raises the film's levels against the substrate's, from where a common vacuum level puts them."}, "search": ["the learned potential PET-MAD, with D3's dispersion, relaxed 32 placings, and has a work of separation of 1.36 J/m² for this one", "ScPdSb ends, before relaxing and in one cell of its face, in ScPdSb, ScPdSb at 2.2 Å", "MgF₂ ends, before relaxing and in one cell of its face, in F, Mg₂F₂ at 1.3 Å, F at 2.6 Å"], "other_endings": [], "bonding": "shortest distance across 2.06 Å (F–Sc, the film's atom first); contacts within 1.17 times their covalent radii and 0.7 Å of both atoms' shortest: F–Sc 5.3 per nm² at 2.06–2.23 Å, Mg–Sb 1.8 per nm² at 2.99 Å", "structure": {"cell_A": [[0.0, 6.328, 0.0], [-8.949, 0.0, 0.0], [0.0, 0.0, 56.0]], "symbols": "Sc Pd Sb Sc Pd Sb Sc Pd Sb Sc Pd Sb Sc Pd Sb Sc Pd Sb Sc Pd Sb Sc Pd Sb Sc Pd Sb Sc Pd Sb Sc Pd Sb Sc Pd Sb Sc Pd Sb Sc Pd Sb Sc Pd Sb Sc Pd Sb Sc Pd Sb Sc Pd Sb Sc Pd Sb Sc Pd Sb F Mg Mg F F F F Mg Mg F F F F Mg Mg F F F F Mg Mg F F F F Mg Mg F F F F Mg Mg F F F F Mg Mg F F F F Mg Mg F F F F Mg Mg F F F F Mg Mg F F F F Mg Mg F F F F Mg Mg F F F F Mg Mg F F F F Mg Mg F F F F Mg Mg F F F F Mg Mg F F F F Mg Mg F F F F Mg Mg F F F", "substrate_atoms": 60, "positions_from_the_learned_potential_A": [[-2.23, 3.11, 7.73], [-4.47, 1.5, 7.71], [-2.23, 6.23, 7.45], [-4.47, 6.32, 9.81], [-2.24, 4.74, 9.87], [-4.47, 3.17, 9.83], [-2.24, 3.16, 12.08], [-4.47, 1.58, 12.08], [-2.24, 0.0, 12.08], [-4.47, 0.0, 14.31], [-2.24, 4.75, 14.31], [-4.47, 3.16, 14.31], [-2.24, 3.16, 16.55], [-4.47, 1.58, 16.55], [-2.24, 0.0, 16.55], [-4.47, 0.0, 18.79], [-2.24, 4.75, 18.79], [-4.47, 3.16, 18.79], [-2.24, 3.16, 21.02], [-4.47, 1.58, 21.02], [-2.24, 0.0, 21.02], [-4.47, 6.33, 23.25], [-2.24, 4.75, 23.25], [-4.48, 3.16, 23.26], [-2.23, 3.15, 25.48], [-4.48, 1.58, 25.5], [-2.26, 0.03, 25.47], [-4.47, 0.02, 27.8], [-2.26, 4.64, 27.51], [-4.47, 3.12, 27.79], [-6.71, 3.11, 7.73], [-8.94, 1.5, 7.71], [-6.7, 6.23, 7.45], [-8.95, 6.32, 9.81], [-6.71, 4.74, 9.87], [-8.95, 3.17, 9.83], [-6.71, 3.16, 12.08], [0.0, 1.58, 12.08], [-6.71, 0.0, 12.08], [-8.95, 0.0, 14.31], [-6.71, 4.75, 14.31], [0.0, 3.16, 14.31], [-6.71, 3.16, 16.55], [0.0, 1.58, 16.55], [-6.71, 0.0, 16.55], [0.0, 0.0, 18.79], [-6.71, 4.75, 18.79], [-8.95, 3.16, 18.79], [-6.71, 3.16, 21.02], [-8.95, 1.58, 21.02], [-6.71, 0.0, 21.02], [-8.95, 6.32, 23.24], [-6.71, 4.75, 23.25], [-0.0, 3.17, 23.24], [-6.71, 3.15, 25.48], [-0.0, 1.56, 25.44], [-6.69, 0.03, 25.47], [-8.95, 6.17, 27.52], [-6.68, 4.64, 27.51], [-8.94, 3.11, 27.73], [-0.0, 3.21, 48.55], [-0.0, 0.03, 47.1], [-1.5, 3.2, 47.39], [-1.5, 5.15, 47.32], [-1.5, 1.24, 47.34], [-0.01, 3.19, 45.96], [-0.01, 0.04, 45.2], [-0.01, 3.2, 43.98], [-1.5, 0.04, 43.89], [-1.5, 1.94, 43.93], [-1.5, 4.45, 43.94], [-0.01, 0.03, 42.63], [-0.01, 3.2, 41.95], [-0.01, 0.03, 40.66], [-1.5, 3.2, 40.66], [-1.5, 5.11, 40.66], [-1.5, 1.28, 40.66], [-0.01, 3.2, 39.36], [-0.01, 0.03, 38.68], [-0.01, 3.2, 37.39], [-1.5, 0.03, 37.39], [-1.5, 1.95, 37.39], [-1.5, 4.45, 37.39], [-0.01, 0.03, 36.09], [-0.01, 3.2, 35.42], [-0.01, 0.04, 34.13], [-1.49, 3.2, 34.13], [-1.49, 5.11, 34.11], [-1.49, 1.29, 34.08], [-0.01, 3.2, 32.77], [-0.01, 0.02, 32.11], [-0.01, 3.17, 30.78], [-1.52, 0.02, 30.85], [-1.53, 1.93, 30.76], [-1.52, 4.44, 30.74], [-0.01, 0.04, 29.56], [-2.99, 3.21, 48.55], [-2.99, 0.03, 47.1], [-4.48, 3.2, 47.39], [-4.48, 5.15, 47.32], [-4.48, 1.24, 47.34], [-2.99, 3.19, 45.96], [-2.99, 0.04, 45.2], [-2.99, 3.2, 43.98], [-4.48, 0.04, 43.89], [-4.48, 1.94, 43.93], [-4.48, 4.45, 43.94], [-2.99, 0.03, 42.63], [-2.99, 3.2, 41.95], [-2.99, 0.03, 40.66], [-4.48, 3.2, 40.66], [-4.48, 5.11, 40.66], [-4.48, 1.28, 40.66], [-2.99, 3.2, 39.36], [-2.99, 0.03, 38.68], [-2.99, 3.2, 37.39], [-4.48, 0.03, 37.39], [-4.48, 1.95, 37.39], [-4.48, 4.45, 37.39], [-2.99, 0.03, 36.09], [-2.99, 3.2, 35.42], [-2.98, 0.03, 34.16], [-4.48, 3.2, 34.13], [-4.48, 5.11, 34.09], [-4.48, 1.28, 34.06], [-2.97, 3.22, 32.82], [-2.94, 0.0, 32.17], [-3.0, 3.19, 30.86], [-4.48, 0.03, 31.02], [-4.48, 1.94, 31.0], [-4.48, 4.45, 30.89], [-3.13, 0.06, 29.54], [-5.97, 3.21, 48.55], [-5.97, 0.03, 47.1], [-7.46, 3.2, 47.39], [-7.46, 5.15, 47.32], [-7.46, 1.24, 47.34], [-5.97, 3.19, 45.96], [-5.97, 0.04, 45.2], [-5.97, 3.2, 43.98], [-7.46, 0.04, 43.89], [-7.46, 1.94, 43.93], [-7.46, 4.45, 43.94], [-5.97, 0.03, 42.63], [-5.97, 3.2, 41.95], [-5.97, 0.03, 40.66], [-7.46, 3.2, 40.66], [-7.46, 5.11, 40.66], [-7.46, 1.28, 40.66], [-5.97, 3.2, 39.36], [-5.97, 0.03, 38.68], [-5.97, 3.2, 37.39], [-7.46, 0.03, 37.39], [-7.46, 1.95, 37.39], [-7.46, 4.45, 37.39], [-5.97, 0.03, 36.09], [-5.97, 3.2, 35.42], [-5.98, 0.03, 34.16], [-7.47, 3.2, 34.13], [-7.48, 5.11, 34.11], [-7.47, 1.29, 34.09], [-5.99, 3.22, 32.82], [-6.02, 0.0, 32.17], [-5.96, 3.19, 30.86], [-7.44, 0.02, 30.85], [-7.42, 1.93, 30.76], [-7.44, 4.44, 30.74], [-5.84, 0.06, 29.54]], "relaxed_positions_A": [[-2.23, 3.11, 7.73], [-4.47, 1.5, 7.71], [-2.23, 6.23, 7.45], [-4.47, 6.32, 9.81], [-2.24, 4.74, 9.87], [-4.47, 3.17, 9.83], [-2.24, 3.16, 12.08], [-4.47, 1.58, 12.08], [-2.24, 0.0, 12.08], [-4.47, 0.0, 14.31], [-2.24, 4.75, 14.31], [-4.47, 3.16, 14.31], [-2.24, 3.16, 16.55], [-4.47, 1.58, 16.55], [-2.24, 0.0, 16.55], [-4.47, 0.0, 18.79], [-2.24, 4.75, 18.79], [-4.47, 3.16, 18.79], [-2.24, 3.16, 21.02], [-4.47, 1.58, 21.02], [-2.24, 0.0, 21.02], [-4.47, 6.33, 23.26], [-2.24, 4.75, 23.26], [-4.47, 3.16, 23.27], [-2.23, 3.15, 25.49], [-4.48, 1.56, 25.51], [-2.27, 0.02, 25.48], [-4.48, -0.03, 27.81], [-2.27, 4.65, 27.52], [-4.47, 3.08, 27.86], [-6.71, 3.11, 7.73], [-8.94, 1.5, 7.71], [-6.7, 6.23, 7.45], [-8.95, 6.32, 9.81], [-6.71, 4.74, 9.87], [-8.95, 3.17, 9.83], [-6.71, 3.16, 12.08], [0.0, 1.58, 12.08], [-6.71, 0.0, 12.08], [-8.95, 0.0, 14.31], [-6.71, 4.75, 14.31], [0.0, 3.16, 14.31], [-6.71, 3.16, 16.55], [0.0, 1.58, 16.55], [-6.71, 0.0, 16.55], [0.0, 0.0, 18.79], [-6.71, 4.75, 18.79], [-8.95, 3.16, 18.79], [-6.71, 3.16, 21.02], [-8.95, 1.58, 21.02], [-6.71, 0.0, 21.02], [-8.95, 6.31, 23.24], [-6.71, 4.75, 23.26], [-0.0, 3.17, 23.24], [-6.72, 3.15, 25.49], [-0.0, 1.55, 25.42], [-6.68, 0.02, 25.48], [-8.95, 6.16, 27.5], [-6.68, 4.65, 27.52], [-8.95, 3.08, 27.76], [-0.0, 3.21, 48.56], [-0.0, 0.03, 47.11], [-1.5, 3.19, 47.39], [-1.5, 5.15, 47.32], [-1.5, 1.23, 47.35], [-0.01, 3.19, 45.97], [-0.01, 0.04, 45.2], [-0.01, 3.19, 43.99], [-1.5, 0.03, 43.89], [-1.5, 1.94, 43.94], [-1.5, 4.45, 43.95], [-0.01, 0.03, 42.63], [-0.01, 3.19, 41.96], [-0.01, 0.03, 40.66], [-1.5, 3.19, 40.66], [-1.5, 5.11, 40.66], [-1.5, 1.28, 40.66], [-0.01, 3.19, 39.37], [-0.01, 0.03, 38.69], [-0.01, 3.19, 37.4], [-1.5, 0.03, 37.4], [-1.5, 1.94, 37.4], [-1.5, 4.44, 37.4], [-0.01, 0.03, 36.1], [-0.01, 3.19, 35.42], [-0.01, 0.03, 34.11], [-1.49, 3.19, 34.11], [-1.48, 5.1, 34.14], [-1.49, 1.28, 34.12], [-0.01, 3.18, 32.77], [-0.0, 0.01, 32.11], [-0.0, 3.15, 30.75], [-1.53, 0.0, 30.82], [-1.53, 1.92, 30.8], [-1.52, 4.42, 30.77], [-0.0, -0.01, 29.56], [-2.99, 3.21, 48.56], [-2.99, 0.03, 47.11], [-4.48, 3.19, 47.39], [-4.48, 5.15, 47.32], [-4.48, 1.23, 47.35], [-2.99, 3.19, 45.97], [-2.99, 0.04, 45.2], [-2.99, 3.19, 43.99], [-4.48, 0.03, 43.89], [-4.48, 1.94, 43.94], [-4.48, 4.45, 43.95], [-2.99, 0.03, 42.63], [-2.99, 3.19, 41.96], [-2.99, 0.03, 40.66], [-4.48, 3.19, 40.66], [-4.48, 5.11, 40.66], [-4.48, 1.28, 40.66], [-2.99, 3.19, 39.37], [-2.99, 0.03, 38.69], [-2.99, 3.19, 37.4], [-4.48, 0.03, 37.4], [-4.48, 1.94, 37.4], [-4.48, 4.44, 37.4], [-2.99, 0.03, 36.1], [-2.99, 3.19, 35.42], [-2.98, 0.02, 34.15], [-4.48, 3.19, 34.1], [-4.48, 5.11, 34.12], [-4.48, 1.27, 34.1], [-2.96, 3.21, 32.81], [-2.93, -0.01, 32.19], [-3.01, 3.17, 30.8], [-4.48, 0.02, 31.03], [-4.48, 1.92, 31.07], [-4.48, 4.44, 30.94], [-3.14, 0.05, 29.58], [-5.97, 3.21, 48.56], [-5.97, 0.03, 47.11], [-7.46, 3.19, 47.39], [-7.46, 5.15, 47.32], [-7.46, 1.23, 47.35], [-5.97, 3.19, 45.97], [-5.97, 0.04, 45.2], [-5.97, 3.19, 43.99], [-7.46, 0.03, 43.89], [-7.46, 1.94, 43.94], [-7.46, 4.45, 43.95], [-5.97, 0.03, 42.63], [-5.97, 3.19, 41.96], [-5.97, 0.03, 40.66], [-7.46, 3.19, 40.66], [-7.46, 5.11, 40.66], [-7.46, 1.28, 40.66], [-5.97, 3.19, 39.37], [-5.97, 0.03, 38.69], [-5.97, 3.19, 37.4], [-7.46, 0.03, 37.4], [-7.46, 1.94, 37.4], [-7.46, 4.44, 37.4], [-5.97, 0.03, 36.1], [-5.97, 3.19, 35.42], [-5.98, 0.02, 34.15], [-7.47, 3.19, 34.11], [-7.48, 5.1, 34.14], [-7.47, 1.28, 34.12], [-6.0, 3.21, 32.81], [-6.03, -0.01, 32.19], [-5.95, 3.17, 30.8], [-7.43, 0.0, 30.82], [-7.42, 1.92, 30.8], [-7.44, 4.42, 30.78], [-5.82, 0.05, 29.58]], "largest_force_eV_per_A": 0.038}, "run_times": ["structure search with the learned potential PET-MAD and D3 (168 atoms): 347 s on 16 vCPUs (AMD EPYC).", "r²SCAN+rVV10 potentials and edges of a bulk crystal in our DFT code, 2 runs (3 to 6 atoms): 3 to 10 s each on 16 vCPUs (AMD EPYC, Intel Xeon).", "HSE06 band edges of a bulk crystal in our DFT code, 2 runs (3 to 6 atoms): 5 to 9 s each on 16 vCPUs (AMD EPYC, Intel Xeon).", "r²SCAN+rVV10 relaxation of a slab in our DFT code, 3 runs (60 to 168 atoms): 91 to 1,070 s each on 16 vCPUs (AMD EPYC, Intel Xeon).", "r²SCAN+rVV10 single point of a slab in our DFT code, 3 runs (60 to 168 atoms): 61 to 422 s each on 16 vCPUs (AMD EPYC, Intel Xeon)."]}